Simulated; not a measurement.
{"material": "I4₁/a BaMoO₄(101) on P-1 CaGe₂O₅(10-1)", "family": "junctions of semiconductors and insulators", "design": {"substrate": "CaGe2O5", "film": "BaMoO4", "fit": 1}, "method": "One abrupt interface between two stoichiometric slabs in vacuum, at 0 K, with the film strained to the substrate. Indices are on the axes of each space group's standard setting. Each crystal was relaxed beforehand in r²SCAN+rVV10 in VASP. The learned potential PET-MAD ranked its faces and endings, and with D3 chose the arrangement, and but for magnetic metals and some other magnets set the film's thinning and inner displacements and each slab's far face, which DFT holds as they are. r²SCAN+rVV10 in our DFT code (PAW, 480 eV, dipole correction) relaxed up to 6 Å on each side of the interface, and the same atoms of each slab alone, for up to three pairs of endings. The values are those of the pair with the highest work of separation less the cost of its two cuts, which is the potential's less what the bare slabs gain in DFT. Band edges are those of the unstrained bulk crystals in HSE06, plus any spin–orbit shift from r²SCAN in VASP, lined up by the atoms' potentials in each slab's middle, and followed to the interface along any field there.", "check_against_measurements": {"summary": "The valence offsets were compared with published measurements on 103 pairs, whatever face was measured, and the conduction offsets on 40, many of them derived from measured gaps. They were 0.91 and 0.93 eV off (root mean square). Half of the valence offsets were within 0.38 eV, but 19 missed by over 1 eV, and the worst by 3.9 eV. Sorted afterwards, those with a face that is said to be made neutral by a partly filled plane, or with a warning of a field, did no better than predicting no change, and those with a gap of over 6 eV were about 1.2 eV off. The work and the dipole are unchecked. About a fifth of the library was added after this comparison: most of its magnets, ordered alloys and semimetals, every crystal of over 24 atoms, and those with Pr, Nd or a noble gas.", "properties": {"valence offset": {"bar": "missed, with a mean error in a change of 0.92 eV, against a bar of 0.35 and 1.76 for predicting no change", "least_change_taken_as_resolved": "0.95 eV"}, "conduction offset": {"bar": "missed, with a mean error in a change of 0.70 eV, against a bar of 0.35 and 1.42 for predicting no change", "least_change_taken_as_resolved": "0.95 eV"}}}, "known_limit": "Our DFT code often warns that a k-mesh, which is shifted off Γ, lacks the crystal's symmetry. For 107 bulk crystals with that warning, the HSE06 gaps were within 0.1 eV of VASP's. Its effect on the slabs is untested.", "warnings": ["Nothing tests how far the two crystals would react in time, or whether this interface could be grown. Other faces, endings or oxygen contents can give very different values."], "caution": "Some of these results are doubtful; see the notes after them.", "substrate": {"formula": "CaGe2O5", "space_group": "P-1", "lattice_lengths_A": [5.413, 5.526, 6.858], "face": "(10-1)", "cells_in_the_ending": 1, "outer_planes_before_relaxing": "O₂, Ca at 0.4 Å, Ge at 0.9 Å, Ca at 1.4 Å", "on_the_relaxed_bare_face": "each element's outermost atom lies at a depth of 0.0 Å for O, 0.4 Å for Ca and 1.1 Å for Ge", "hse06_gap_eV": 4.67, "r2scan_rvv10_gap_without_spin_orbit_coupling_eV": 3.48, "spin_orbit_coupling_included": true, "bare_ionisation_energy_eV": 7.0, "bare_electron_affinity_eV": 2.33}, "film": {"formula": "BaMoO4", "space_group": "I4_1/a", "lattice_lengths_A": [5.588, 5.588, 12.626], "face": "(101)", "cells_in_the_ending": 1, "outer_planes_before_relaxing": "BaO, O at 0.5 Å, O at 1.0 Å, MoO at 1.4 Å", "on_the_relaxed_bare_face": "each element's outermost atom lies at a depth of 0.0 Å for O, 0.1 Å for Ba and 1.1 Å for Mo", "note": "The lattice lengths are the unstrained crystal's, and the bare levels the strained film's.", "hse06_gap_eV": 5.52, "r2scan_rvv10_gap_without_spin_orbit_coupling_eV": 4.45, "spin_orbit_coupling_included": true, "bare_ionisation_energy_eV": 6.71, "bare_electron_affinity_eV": 1.19}, "fit": "2 cells of BaMoO₄(101) on 2 of CaGe₂O₅(10-1), with [1-1-1] along [111], in 78.1 Å² and 224 atoms; the film is strained by +2.0% and −0.7% in the plane and −0.4% along its normal", "values": {"valence_offset_eV": -1.23, "conduction_offset_eV": -0.38, "work_of_separation_J_per_m2": 1.09, "shortest_distance_across_A": 2.29, "interface_dipole_eV": -1.52, "alignment": "staggered (type II), with the lower conduction edge in BaMoO₄ and the higher valence edge in CaGe₂O₅"}, "standard_errors": {}, "definitions": {"valence_offset_eV": "The film's valence edge less the substrate's.", "conduction_offset_eV": "The film's conduction edge less the substrate's.", "work_of_separation_J_per_m2": "The energy to part the interface into two relaxed slabs, with the film still strained.", "shortest_distance_across_A": "The shortest distance between an atom of the substrate and one of the film.", "interface_dipole_eV": "How far joining raises the film's levels against the substrate's, from where a common vacuum level puts them."}, "search": ["the learned potential PET-MAD, with D3's dispersion, relaxed 32 placings of 2 pairs of endings, and has a work of separation of 1.16 J/m² for this one", "CaGe₂O₅ ends, before relaxing and in one cell of its face, in O₂, Ca at 0.4 Å, Ge at 0.9 Å, Ca at 1.4 Å", "BaMoO₄ ends, before relaxing and in one cell of its face, in BaO, O at 0.5 Å, O at 1.0 Å, MoO at 1.4 Å"], "other_endings": ["in the same DFT with CaGe₂O₅ ending in O₃, Ge at 0.7 Å, Ge at 1.0 Å, Ge at 1.3 Å, which ranks 0.23 J/m² behind: valence offset −0.48 eV, conduction offset +0.37 eV, dipole −2.84 eV and work of separation 0.86 J/m², with a bare ionisation energy of 9.07 eV for CaGe₂O₅ and O–Ge nearest across (its joined cell's furthest atom, of O, moved 1.67 Å; less sure, for a rearranged joined cell)"], "bonding": "shortest distance across 2.29 Å (O–Ca, the film's atom first); contacts within 1.17 times their covalent radii and 0.7 Å of both atoms' shortest: O–Ca 7.7 per nm² at 2.29–2.74 Å, Ba–O 5.1 per nm² at 2.46–2.68 Å", "structure": {"cell_A": [[2.176, 7.068, 0.0], [-11.051, 0.0, 0.0], [0.0, 0.0, 51.84]], "symbols": "O O O Ge Ge Ge O O O O O Ca Ge Ca O O O O O Ge Ge Ge O O O O O Ca Ge Ca O O O O O Ge Ge Ge O O O O O Ca Ge Ca O O O O O Ge Ge Ge O O O O O Ca Ge Ca O O O O O Ge Ge Ge O O O O O Ca Ge Ca O O O O O Ge Ge Ge O O O O O Ca Ge Ca O O O O O Ge Ge Ge O O O O O Ca Ge Ca O O O O O Ge Ge Ge O O O O O Ca Ge Ca O O Ba O O O Mo O O Mo O O O Ba Ba O O O Mo O O Mo O O O Ba Ba O O O Mo O O Mo O O O Ba Ba O O O Mo O O Mo O O O Ba Ba O O O Mo O O Mo O O O Ba Ba O O O Mo O O Mo O O O Ba Ba O O O Mo O O Mo O O O Ba Ba O O O Mo O O Mo O O O Ba", "substrate_atoms": 128, "positions_from_the_learned_potential_A": [[0.77, 5.58, 6.57], [-2.62, 1.13, 6.73], [-2.12, 5.85, 6.69], [-0.58, 6.49, 7.21], [-3.42, 5.04, 7.57], [-1.44, 2.23, 7.54], [0.04, 3.05, 7.42], [-0.8, 1.01, 8.7], [-2.72, 3.45, 8.1], [-0.8, 6.5, 8.98], [1.68, 5.49, 9.22], [-4.27, 1.93, 9.23], [0.74, 6.97, 9.99], [-2.01, 5.14, 10.51], [-2.43, 1.23, 10.76], [-5.27, 0.24, 10.83], [-3.53, 3.44, 11.23], [0.16, 5.8, 11.43], [-0.84, 3.25, 11.36], [0.55, 4.15, 11.91], [-2.29, 2.27, 12.23], [-5.13, 0.4, 12.55], [-3.73, 1.3, 13.07], [-2.58, 5.82, 13.09], [-1.04, 1.14, 13.21], [0.69, 4.28, 13.66], [-2.24, 3.32, 13.73], [-0.37, 6.53, 14.04], [-3.17, 4.64, 14.55], [-0.45, 2.76, 15.05], [1.42, 5.97, 15.36], [-1.51, 5.01, 15.43], [-1.95, 1.08, 15.88], [-3.76, 3.47, 16.01], [-4.79, 0.92, 16.02], [-3.39, 1.82, 16.54], [1.47, 7.02, 16.86], [-1.37, 5.14, 17.18], [0.04, 6.05, 17.7], [-1.0, 3.5, 17.71], [-2.81, 5.89, 17.84], [-3.25, 1.96, 18.28], [-0.65, 0.99, 18.35], [1.22, 4.21, 18.67], [-1.61, 2.31, 19.18], [-4.45, 0.42, 19.69], [-2.57, 3.57, 20.07], [0.05, 2.75, 20.04], [-3.76, 5.73, 20.57], [-2.21, 1.06, 20.57], [-1.12, 5.61, 20.6], [0.34, 6.46, 21.04], [-2.5, 4.66, 21.57], [0.22, 2.89, 21.78], [-3.86, 3.58, 22.42], [-5.03, 1.14, 22.07], [-1.21, 3.54, 22.54], [0.51, 6.53, 22.74], [-2.43, 5.71, 23.1], [-2.55, 1.65, 23.06], [-5.45, 0.2, 23.59], [-0.56, 5.76, 24.54], [-1.13, 0.54, 24.76], [-3.98, 0.72, 24.52], [-4.76, 5.58, 6.57], [-8.14, 1.13, 6.73], [-7.64, 5.85, 6.69], [-6.11, 6.49, 7.21], [-8.94, 5.04, 7.57], [-6.96, 2.23, 7.54], [-5.49, 3.05, 7.42], [-6.33, 1.01, 8.7], [-8.25, 3.45, 8.1], [-6.33, 6.5, 8.98], [-3.84, 5.49, 9.22], [-9.8, 1.93, 9.23], [-4.79, 6.97, 9.99], [-7.54, 5.14, 10.51], [-7.96, 1.23, 10.76], [-10.79, 0.24, 10.83], [-9.05, 3.44, 11.23], [-5.36, 5.8, 11.43], [-6.37, 3.25, 11.36], [-4.97, 4.15, 11.91], [-7.81, 2.27, 12.23], [-10.66, 0.4, 12.55], [-9.25, 1.3, 13.07], [-8.11, 5.82, 13.09], [-6.57, 1.14, 13.21], [-4.83, 4.28, 13.66], [-7.76, 3.32, 13.73], [-5.89, 6.53, 14.04], [-8.7, 4.64, 14.55], [-5.98, 2.76, 15.05], [-4.1, 5.97, 15.36], [-7.03, 5.01, 15.43], [-7.47, 1.08, 15.88], [-9.29, 3.47, 16.01], [-10.32, 0.92, 16.02], [-8.91, 1.82, 16.54], [-4.05, 7.02, 16.86], [-6.9, 5.14, 17.18], [-5.49, 6.05, 17.7], [-6.52, 3.5, 17.71], [-8.33, 5.89, 17.84], [-8.77, 1.96, 18.28], [-6.18, 0.99, 18.35], [-4.31, 4.21, 18.67], [-7.13, 2.3, 19.19], [-9.93, 0.43, 19.7], [-8.06, 3.6, 20.03], [-5.47, 2.76, 20.03], [-9.24, 5.74, 20.47], [-7.71, 1.06, 20.55], [-6.62, 5.66, 20.72], [-5.19, 6.54, 21.23], [-7.97, 4.64, 21.55], [-5.32, 2.87, 21.77], [-9.4, 3.66, 22.38], [0.34, 1.16, 22.12], [-6.76, 3.49, 22.51], [-4.95, 6.56, 22.94], [-7.93, 5.66, 23.13], [-8.21, 2.43, 23.99], [-10.91, 0.11, 23.59], [-5.97, 6.18, 24.98], [-6.55, 1.02, 24.76], [-9.58, 0.75, 24.62], [-8.73, 3.58, 45.13], [-6.11, 4.11, 45.27], [-9.97, 1.33, 45.0], [-6.9, 0.48, 44.43], [-0.27, 0.53, 44.21], [-8.71, 5.88, 43.94], [-7.51, 2.8, 42.98], [-7.2, 1.06, 42.8], [-5.04, 4.82, 42.63], [-8.64, 0.37, 42.03], [0.85, 4.21, 41.83], [-7.58, 5.05, 41.54], [-10.15, 1.93, 40.29], [-7.5, 2.69, 40.06], [1.94, 6.59, 39.8], [-6.18, 5.64, 39.33], [-6.11, 2.37, 39.02], [0.76, 4.16, 38.77], [-8.9, 1.04, 37.98], [-6.47, 6.37, 37.74], [-6.39, 3.1, 37.42], [-7.9, 5.68, 36.95], [-5.08, 6.05, 36.69], [-9.04, 3.28, 36.46], [-0.54, 0.19, 35.2], [-8.94, 0.96, 34.98], [-6.12, 1.32, 34.71], [-7.62, 3.9, 34.24], [-7.55, 0.63, 33.93], [-5.12, 5.96, 33.68], [-8.16, 6.38, 32.89], [-7.91, 4.63, 32.65], [-7.83, 1.37, 32.34], [-9.34, 3.95, 31.86], [-6.52, 4.32, 31.6], [-10.48, 1.54, 31.38], [-6.43, 1.98, 30.04], [-8.13, 6.59, 29.72], [-5.29, 6.57, 29.7], [-8.92, 2.66, 28.01], [-6.71, 6.0, 28.8], [-6.67, 4.24, 28.57], [-9.18, 5.52, 27.53], [-8.76, 3.96, 26.82], [-6.64, 6.76, 27.23], [1.03, 3.63, 25.62], [-7.27, 3.94, 25.78], [0.02, 1.19, 26.85], [-4.29, 0.04, 45.13], [-1.67, 0.57, 45.27], [-3.35, 4.87, 45.0], [-0.29, 4.01, 44.43], [-4.71, 4.07, 44.21], [-4.28, 2.35, 43.94], [-0.89, 6.34, 42.98], [-0.58, 4.59, 42.8], [-0.6, 1.29, 42.63], [-2.02, 3.9, 42.03], [-5.76, 0.68, 41.83], [-3.15, 1.52, 41.54], [-3.54, 5.46, 40.29], [-0.89, 6.23, 40.06], [-4.68, 3.06, 39.8], [-1.75, 2.1, 39.33], [0.5, 5.9, 39.02], [-5.86, 0.63, 38.77], [-2.29, 4.58, 37.98], [-2.03, 2.84, 37.74], [0.22, 6.64, 37.42], [-3.46, 2.15, 36.95], [-0.64, 2.52, 36.69], [-2.42, 6.81, 36.46], [-4.98, 3.72, 35.2], [-2.33, 4.49, 34.98], [0.5, 4.85, 34.71], [-3.19, 0.36, 34.24], [-0.94, 4.17, 33.93], [-0.68, 2.43, 33.68], [-3.72, 2.84, 32.89], [-3.47, 1.1, 32.65], [-1.22, 4.9, 32.34], [-4.9, 0.41, 31.86], [-2.08, 0.78, 31.6], [-3.86, 5.08, 31.38], [0.22, 5.52, 29.98], [-3.89, 2.77, 29.82], [-0.82, 3.04, 29.66], [-2.57, 5.17, 29.08], [-2.37, 2.48, 28.94], [-2.12, 0.75, 28.75], [-5.34, 0.6, 27.84], [-2.85, 5.95, 27.5], [-2.45, 2.98, 27.25], [-4.17, 5.28, 26.49], [-1.32, 5.79, 26.69], [-4.92, 2.55, 26.14]], "relaxed_positions_A": [[0.77, 5.58, 6.57], [-2.62, 1.13, 6.73], [-2.12, 5.85, 6.69], [-0.58, 6.49, 7.21], [-3.42, 5.04, 7.57], [-1.44, 2.23, 7.54], [0.04, 3.05, 7.42], [-0.8, 1.01, 8.7], [-2.72, 3.45, 8.1], [-0.8, 6.5, 8.98], [1.68, 5.49, 9.22], [-4.27, 1.93, 9.23], [0.74, 6.97, 9.99], [-2.01, 5.14, 10.51], [-2.43, 1.23, 10.76], [-5.27, 0.24, 10.83], [-3.53, 3.44, 11.23], [0.16, 5.8, 11.43], [-0.84, 3.25, 11.36], [0.55, 4.15, 11.91], [-2.29, 2.27, 12.23], [-5.13, 0.4, 12.55], [-3.73, 1.3, 13.07], [-2.58, 5.82, 13.09], [-1.04, 1.14, 13.21], [0.69, 4.28, 13.66], [-2.24, 3.32, 13.73], [-0.37, 6.53, 14.04], [-3.17, 4.64, 14.55], [-0.45, 2.76, 15.05], [1.42, 5.97, 15.36], [-1.51, 5.01, 15.43], [-1.95, 1.08, 15.88], [-3.76, 3.47, 16.01], [-4.79, 0.92, 16.02], [-3.39, 1.82, 16.54], [1.47, 7.02, 16.86], [-1.37, 5.14, 17.18], [0.04, 6.05, 17.7], [-1.0, 3.5, 17.71], [-2.81, 5.89, 17.84], [-3.25, 1.96, 18.28], [-0.65, 0.99, 18.35], [1.22, 4.21, 18.67], [-1.61, 2.32, 19.17], [-4.45, 0.41, 19.68], [-2.57, 3.57, 20.08], [0.05, 2.75, 20.05], [-3.77, 5.73, 20.57], [-2.21, 1.05, 20.56], [-1.13, 5.61, 20.61], [0.34, 6.45, 21.03], [-2.5, 4.65, 21.57], [0.21, 2.89, 21.78], [-3.87, 3.58, 22.43], [-5.03, 1.14, 22.07], [-1.22, 3.54, 22.55], [0.51, 6.53, 22.73], [-2.44, 5.71, 23.12], [-2.56, 1.64, 23.01], [-5.45, 0.2, 23.59], [-0.57, 5.77, 24.53], [-1.13, 0.52, 24.77], [-3.97, 0.72, 24.51], [-4.76, 5.58, 6.57], [-8.14, 1.13, 6.73], [-7.64, 5.85, 6.69], [-6.11, 6.49, 7.21], [-8.94, 5.04, 7.57], [-6.96, 2.23, 7.54], [-5.49, 3.05, 7.42], [-6.33, 1.01, 8.7], [-8.25, 3.45, 8.1], [-6.33, 6.5, 8.98], [-3.84, 5.49, 9.22], [-9.8, 1.93, 9.23], [-4.79, 6.97, 9.99], [-7.54, 5.14, 10.51], [-7.96, 1.23, 10.76], [-10.79, 0.24, 10.83], [-9.05, 3.44, 11.23], [-5.36, 5.8, 11.43], [-6.37, 3.25, 11.36], [-4.97, 4.15, 11.91], [-7.81, 2.27, 12.23], [-10.66, 0.4, 12.55], [-9.25, 1.3, 13.07], [-8.11, 5.82, 13.09], [-6.57, 1.14, 13.21], [-4.83, 4.28, 13.66], [-7.76, 3.32, 13.73], [-5.89, 6.53, 14.04], [-8.7, 4.64, 14.55], [-5.98, 2.76, 15.05], [-4.1, 5.97, 15.36], [-7.03, 5.01, 15.43], [-7.47, 1.08, 15.88], [-9.29, 3.47, 16.01], [-10.32, 0.92, 16.02], [-8.91, 1.82, 16.54], [-4.05, 7.02, 16.86], [-6.9, 5.14, 17.18], [-5.49, 6.05, 17.7], [-6.52, 3.5, 17.71], [-8.33, 5.89, 17.84], [-8.77, 1.96, 18.28], [-6.18, 0.99, 18.35], [-4.31, 4.21, 18.67], [-7.13, 2.3, 19.18], [-9.93, 0.42, 19.69], [-8.06, 3.6, 20.04], [-5.47, 2.76, 20.03], [-9.24, 5.72, 20.47], [-7.71, 1.06, 20.55], [-6.62, 5.66, 20.74], [-5.19, 6.54, 21.22], [-7.97, 4.64, 21.56], [-5.32, 2.86, 21.76], [-9.41, 3.65, 22.39], [0.33, 1.16, 22.13], [-6.76, 3.48, 22.52], [-4.96, 6.58, 22.94], [-7.94, 5.65, 23.14], [-8.21, 2.41, 23.99], [-10.92, 0.1, 23.59], [-5.98, 6.17, 24.95], [-6.54, 1.0, 24.78], [-9.58, 0.74, 24.62], [-8.73, 3.59, 45.1], [-6.11, 4.12, 45.24], [-9.97, 1.35, 44.97], [-6.9, 0.49, 44.4], [-0.27, 0.55, 44.18], [-8.71, 5.9, 43.91], [-7.5, 2.82, 42.95], [-7.2, 1.08, 42.77], [-5.04, 4.84, 42.6], [-8.64, 0.39, 42.0], [0.85, 4.23, 41.8], [-7.58, 5.07, 41.51], [-10.15, 1.94, 40.26], [-7.5, 2.71, 40.03], [1.94, 6.61, 39.77], [-6.18, 5.65, 39.3], [-6.11, 2.39, 38.98], [0.76, 4.18, 38.74], [-8.9, 1.06, 37.95], [-6.47, 6.39, 37.71], [-6.39, 3.12, 37.39], [-7.9, 5.7, 36.92], [-5.08, 6.07, 36.66], [-9.04, 3.3, 36.43], [-0.54, 0.21, 35.17], [-8.94, 0.97, 34.94], [-6.11, 1.34, 34.68], [-7.62, 3.92, 34.21], [-7.55, 0.65, 33.9], [-5.12, 5.98, 33.65], [-8.16, 6.39, 32.86], [-7.91, 4.65, 32.62], [-7.83, 1.38, 32.31], [-9.33, 3.96, 31.83], [-6.52, 4.33, 31.57], [-10.48, 1.56, 31.35], [-6.42, 1.99, 30.0], [-8.12, 6.62, 29.71], [-5.28, 6.58, 29.67], [-8.88, 2.64, 28.06], [-6.71, 6.01, 28.79], [-6.66, 4.25, 28.56], [-9.16, 5.49, 27.54], [-8.73, 3.92, 26.85], [-6.64, 6.77, 27.22], [1.05, 3.57, 25.67], [-7.26, 3.9, 25.8], [0.02, 1.18, 26.83], [-4.29, 0.06, 45.1], [-1.67, 0.59, 45.24], [-3.35, 4.88, 44.97], [-0.29, 4.03, 44.4], [-4.71, 4.08, 44.18], [-4.27, 2.37, 43.91], [-0.89, 6.36, 42.95], [-0.58, 4.61, 42.77], [-0.6, 1.31, 42.6], [-2.02, 3.92, 42.0], [-5.76, 0.69, 41.8], [-3.15, 1.54, 41.51], [-3.54, 5.48, 40.26], [-0.88, 6.24, 40.03], [-4.67, 3.07, 39.77], [-1.74, 2.12, 39.3], [0.51, 5.92, 38.98], [-5.86, 0.65, 38.74], [-2.28, 4.6, 37.95], [-2.03, 2.86, 37.71], [0.22, 6.65, 37.39], [-3.46, 2.17, 36.92], [-0.64, 2.54, 36.66], [-2.42, 6.83, 36.43], [-4.98, 3.74, 35.17], [-2.32, 4.51, 34.94], [0.5, 4.87, 34.68], [-3.18, 0.38, 34.21], [-0.93, 4.18, 33.9], [-0.68, 2.44, 33.65], [-3.72, 2.86, 32.86], [-3.47, 1.12, 32.62], [-1.22, 4.92, 32.31], [-4.9, 0.43, 31.83], [-2.08, 0.8, 31.57], [-3.86, 5.09, 31.35], [0.23, 5.53, 29.93], [-3.88, 2.79, 29.81], [-0.82, 3.06, 29.66], [-2.56, 5.21, 29.08], [-2.36, 2.49, 28.93], [-2.12, 0.76, 28.74], [-5.3, 0.65, 27.84], [-2.83, 5.99, 27.5], [-2.43, 3.0, 27.25], [-4.15, 5.31, 26.51], [-1.28, 5.81, 26.7], [-4.89, 2.56, 26.09]], "largest_force_eV_per_A": 0.02}, "notes_on_the_results": {"warnings": ["The joined cell has rearranged, moving an atom of Ca in CaGe₂O₅ by 1.2 Å and an atom of O in BaMoO₄ by 1.9 Å, and another search could end elsewhere."]}, "run_times": ["structure search with the learned potential PET-MAD and D3 (224 atoms): 829 s on 16 vCPUs (AMD EPYC).", "r²SCAN+rVV10 potentials and edges of a bulk crystal in our DFT code, 2 runs (12 to 16 atoms): 6 to 7 s each on 16 vCPUs (AMD EPYC).", "HSE06 band edges of a bulk crystal in our DFT code, 2 runs (12 to 16 atoms): 9 to 16 s each on 16 vCPUs (AMD EPYC).", "r²SCAN+rVV10 relaxation of a slab in our DFT code, 5 runs (96 to 224 atoms): 65 to 823 s each on 16 vCPUs (AMD EPYC, Intel Xeon).", "r²SCAN+rVV10 single point of a slab in our DFT code, 5 runs (96 to 224 atoms): 81 to 440 s each on 16 vCPUs (Intel Xeon)."]}